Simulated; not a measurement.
{"formula": "LiRaYS3", "space_group": "Cmcm", "property": "lattice thermal conductivity", "of": {"temperature_K": 300}, "method": {"name": "the phonons' Boltzmann equation with three-phonon, four-phonon and isotope scattering, and wave-like tunnelling between branches, on forces from r²SCAN", "program": "The DFT code, phono3py 4.13 and FourPhonon 1.3, with our own scripts for the force constants", "known_error": "In our test of r²SCAN near 300 K on 44 crystals that are bonded in three dimensions, it lay typically 13% above single crystals' measured values and 50% above polycrystals', and one in ten was off by a factor of 2."}, "notes": ["The crystal is taken as perfectly ordered, and any mixing of its elements on one kind of site, as in a solid solution, would usually lower the conductivity, and greatly if their masses differ widely.", "The conductivity is a mean over directions, for the perfect lattice as it is at 0 K, whether or not that survives to this temperature.", "The force constants were fitted to the forces in 118 randomly displaced supercells, with Born charges found by perturbation theory with r²SCAN.", "The strongest bonds set the cubic forces' share, which says little of a loosely held atom.", "The carriers' medians are weighted by the heat that each mode carries, and that of the free path needn't be the product of the other two. These medians follow whichever modes still carry the heat, so more scattering can raise them.", "Branches are counted from the lowest at each wavevector.", "The phonons' mesh has 750 wavevectors, and a listed mode's share of the heat is that of all its equivalent wavevectors together. The modes nearest Γ also stand for the longer waves that the mesh misses, so their shares, and those of the lowest frequencies, depend on the mesh.", "Tunnelling between branches is in the conductivity, and is left out of the shares of the heat and of the medians.", "An element's sites are numbered in the order in which the structure lists them.", "Ra is taken as one isotope, and the defects that radioactive decay leaves in a real crystal, which lower its conductivity, are left out.", "Wavevectors q are in the reciprocal axes of the conventional cell.", "The vibrations are calculated without spin–orbit coupling, which can shift them with such heavy atoms.", "The remaining notes are on the crystal's structure and ground state.", "Nearly all the compounds of Ra from which the hull is built are copies of like elements' compounds, so a missing competing phase is likelier than usual.", "The gap in r²SCAN is typically 20 to 30% too narrow, by our tests."], "structure": {"cell": {"a": 4.132, "b": 13.813, "c": 10.338}, "sites": [["Li", "4c", 0, 0.4688, 0.25], ["Ra", "4c", 0, 0.7431, 0.25], ["Y", "4a", 0, 0, 0], ["S", "4c", 0, 0.0608, 0.25], ["S", "8f", 0, 0.3724, 0.0583]], "relaxed_in": "r²SCAN", "starting_structure": "a guess, made by putting other elements into another crystal's structure, with its cell estimated from like compounds, by learned potentials and a fit to DFT's volumes"}, "values": {"conductivity_W_per_m_K": 2.9, "conductivity_by_axis_W_per_m_K": {"a": 3.9, "b": 2.0, "c": 2.7}, "isotopically_pure_conductivity_W_per_m_K": 2.9, "conductivity_in_100_nm_grains_W_per_m_K": 2.0, "conductivity_by_axis_within_one_100_nm_grain_W_per_m_K": {"a": 2.8, "b": 0.96, "c": 2.2}, "frequency_below_which_heat_is_carried_in_100_nm_grains_cm-1": {"50%": 77, "90%": 192}, "percent_of_heat_by_the_lowest_three_branches_in_100_nm_grains": 35, "lattice_thermal_diffusivity_mm2_per_s": 1.9, "isochoric_heat_capacity_MJ_per_m3_K": 1.53, "heat_carriers": {"median_free_path_nm": 17, "median_speed_km_per_s": 2.3, "median_lifetime_ps": 12, "percent_of_heat_capacity_that_carries_half_the_heat": 1.6}, "frequency_below_which_heat_is_carried_cm-1": {"50%": 49, "90%": 154}, "percent_of_heat_by_frequency_cm-1": {"0 to 25": 26, "25 to 50": 24, "50 to 75": 12, "75 to 100": 12, "100 to 125": 8, "125 to 150": 7, "150 to 175": 2, "175 to 200": 2, "200 to 225": 2, "over 225": 5}, "percent_of_heat_by_branch": {"1": 13, "2": 16, "3": 24, "4": 2, "5": 5, "6": 3, "7 to 36": 37}, "modes_that_carry_the_most_heat": [{"branch": 3, "at": "q = (0, 1/5, 0)", "equivalent_wavevectors": 2, "frequency_cm-1": 19, "speed_km_per_s": 4.0, "lifetime_ps": 220, "percent_of_heat": 7.1}, {"branch": 3, "at": "q = (1/15, 0, 0)", "equivalent_wavevectors": 2, "frequency_cm-1": 25, "speed_km_per_s": 4.5, "lifetime_ps": 87, "percent_of_heat": 4.2}, {"branch": 1, "at": "q = (1/15, 1/5, 0)", "equivalent_wavevectors": 4, "frequency_cm-1": 17, "speed_km_per_s": 2.4, "lifetime_ps": 45, "percent_of_heat": 2.5}, {"branch": 2, "at": "q = (1/15, 1/5, 0)", "equivalent_wavevectors": 4, "frequency_cm-1": 18, "speed_km_per_s": 2.4, "lifetime_ps": 45, "percent_of_heat": 2.5}, {"branch": 1, "at": "q = (1/15, 0, 0)", "equivalent_wavevectors": 2, "frequency_cm-1": 15, "speed_km_per_s": 2.6, "lifetime_ps": 110, "percent_of_heat": 1.7}, {"branch": 2, "at": "q = (0, 0, 1/5)", "equivalent_wavevectors": 2, "frequency_cm-1": 18, "speed_km_per_s": 2.6, "lifetime_ps": 80, "percent_of_heat": 1.7}, {"branch": 3, "at": "q = (1/15, 1/5, 0)", "equivalent_wavevectors": 4, "frequency_cm-1": 33, "speed_km_per_s": 4.3, "lifetime_ps": 22, "percent_of_heat": 1.6}, {"branch": 2, "at": "q = (1/15, 0, 1/5)", "equivalent_wavevectors": 4, "frequency_cm-1": 23, "speed_km_per_s": 2.5, "lifetime_ps": 48, "percent_of_heat": 1.3}], "heat_capacity_weighted_anharmonic_linewidth_percent_of_frequency": 1.8, "cubic_forces_at_classical_thermal_displacements_percent_of_harmonic": 18, "four_phonon_percent_of_heat_carrying_phonons_scattering": 9, "tunnelling_percent_of_conductivity": 5}, "ground_state": {"method": "r²SCAN", "program": "dft", "energy_above_hull_meV_per_atom": 0, "magnetic_order": "none"}, "notes_on_the_results": {"notes": ["The conductivity would be 10% higher without four-phonon scattering, and unchanged in the relaxation-time approximation.", "Our own correction for the longest sound waves, which phono3py's mesh samples poorly, gives 11% of the conductivity.", "The grains' walls are taken to scatter every phonon. The conductivity in grains includes 0.14 W/(m K) of tunnelling, which was calculated again with the walls' scattering added to the modes' widths. The values by axis within one grain include tunnelling.", "Tunnelling isn't calculated again for the mean values without four-phonon scattering and with one isotope of each element, but is held at 0.14 W/(m K).", "By the fitted force constants, the lowest optical mode at Γ is 52 cm⁻¹, moving the atoms mostly along a, with 98% of its kinetic energy on Ra; and the lowest mode of the waves that double the cell, at q = (0, 0, 1/2), is 32 cm⁻¹, moving the atoms mostly along b, with 67% of its kinetic energy on Ra, 17% on S (12% on S2) and 15% on Y. Under 40 cm⁻¹ the fit can be off by tens of cm⁻¹, and can hide a weak instability. A mode can be low because its atoms are heavy, so these shares needn't show which atom is held most loosely.", "A separate calculation of its harmonic spectrum, by frozen waves, found no imaginary mode at its own wavevectors."]}, "run_times": {"this_property": ["Drawing of randomly displaced supercells: 1 s on 4 vCPUs (Intel Xeon).", "r²SCAN single point, 98 runs: from 10 s (48 atoms, 6 k-points) to 87 s (60 atoms, 6 k-points) on 16 vCPUs, summing to 48 min.", "r²SCAN single point, 24 runs: from 28 s (36 atoms, 2×2×2 k-mesh) to 87 s (48 atoms, 4 k-points) on 4 vCPUs (Intel Xeon), summing to 21 min.", "r²SCAN DFPT permittivity and Born charges with their ground state (12 atoms, 81 k-points, 160-point k-mesh for the field's response in a reduced basis, 336-point k-mesh for the sum of the electric susceptibility): 8.0 min on 16 vCPUs (Intel Xeon).", "phono3py and FourPhonon, phonon Boltzmann transport with three-phonon scattering and randomly sampled four-phonon processes, after a fit of force constants to given forces (12 atoms, 750 three-phonon q-points): 4.3 min on 16 vCPUs (AMD EPYC).", "Together these used 17 vCPU-hours."]}}